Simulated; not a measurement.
{"formula": "Ti5Si2Te2", "space_group": "Cmce", "property": "Bader charges", "method": {"name": "r²SCAN, with Bader's analysis of the density", "program": "our DFT code", "known_error": "In our tests on over 100 crystals, our DFT code's and VASP's mean charges of an element differed by 0.01 e in the median, and by about 0.3 e at most, in perchlorates, where our DFT code's match a calculation with all the electrons."}, "notes": ["Sites are numbered by element in the order of the structure's list, and are given only where an element's atoms differ by 0.05 e or more.", "A Bader charge is not an oxidation state: in a salt it's usually smaller, and in an alloy it also counts how the atoms share the space.", "Our own script averages the atoms' charges, and gives any maximum of the density on a bond between two like atoms of a non-metal or metalloid to those atoms.", "Electrons between the atoms, as in an electride, count as an atom's unless the density has a maximum there.", "The values leave out spin–orbit coupling."], "structure": {"cell": {"a": 13.863, "b": 6.769, "c": 6.769}, "sites": [["Ti", "4a", 0, 0, 0], ["Ti", "16g", 0.1177, 0.1658, 0.3302], ["Si", "8f", 0, 0.1273, 0.6251], ["Te", "8d", 0.2058, 0, 0]], "relaxed_in": "r²SCAN", "starting_structure": "a guess, made by putting other elements into another crystal's structure, and relaxing or resizing it with learned potentials"}, "values": {"mean_charges_e": {"Ti": 1.19, "Si": -1.7, "Te": -1.28}, "charges_of_unlike_sites_e": {"Ti1": 1.1, "Ti2": 1.21}, "mean_basin_volumes_Å3": {"Ti": 11.4, "Si": 20.9, "Te": 30.1}}, "ground_state": {"method": "r²SCAN", "program": "our DFT code", "energy_above_hull_meV_per_atom": 37, "magnetic_order": "none"}, "run_times": {"this_property": ["Our DFT code, r²SCAN single point with Bader charges (18 atoms, 288 k-points): 23 s on 16 vCPUs (AMD EPYC)."]}}